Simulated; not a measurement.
{"property": "energy of slip along a plane", "host": "Ti", "host_structure": "hcp", "slip": "slip by 1/3[1 -1 0 0] on (0 0 0 1)", "condition": "−3% of normal strain", "series": ["The slip by 1/3[1 -1 0 0] on (0 0 0 1) in hcp Ti, by normal strain"], "definition": "It's the generalised stacking-fault energy: the excess over the perfect crystal, for each unit of area, as the crystal above a plane slips on that below. Its highest value is the unstable fault energy, and isn't a dislocation's Peierls barrier. On the straight path the atoms and the cell relax only along the normal. No atom relaxes along the vector, and the plane keeps its smallest cell, so a lower route may exist. The strain lies along the normal, with the plane's lattice held. Every functional's energy is at r²SCAN's constant normal stress, and counts the work done against that, which is most of the strain's effect, so their agreement on it says little.", "method": "r²SCAN, with plane waves and PAW, in a leaning periodic cell of 10 atoms with no vacuum, and one slip plane in its 22 Å. The learned potential PET-MAD mapped 77 shifts, up to 0.6 Å to either side of the straight path, in the unstrained neutral crystal. It found no route over 4% lower, and r²SCAN's top fell by under 2% when it was shaken and freed sideways. The plane waves faded out smoothly about a cutoff of 360 eV, with Gaussian smearing of 0.2 eV, and energies are taken to zero width. It was relaxed on 16×16×2 k-points, and its energy is on 29×29×4. The DFT code's search for lower electronic states ran on each final structure, and included magnetic ones. PBEsol, RPBE and LDA repeated the highest points and the end as single points on r²SCAN's structures, at 330, 330 and 330 eV. The structures were scaled by 0.989 for PBEsol, 1.011 for RPBE and 0.976 for LDA, which brings the pure host to that functional's own volume. There is no spin–orbit coupling, and no vibration or temperature. Neighbours are listed out to 3.51 Å, or to 1.22 times the nearest one's distance if that is more.", "known_errors": "The energy of slip hasn't been checked against measurements. Cells half as long again moved six curves' tops by 0.3% on average. A search on a wider grid, with about four times the points, found no lower unbroken path for any of 20 curves drawn at random. The effect of strain or of carriers hasn't been checked against measurements.", "doubts": ["Some of these results are doubtful; see the notes after them."], "geometry_r2SCAN": {"vector_in_the_printed_cells_ang": [0.0, 1.695, 0.0], "its_length_ang": 1.695, "gap_between_the_atomic_planes_ang": 2.25}, "straight_path": {"highest_energy_mJ_per_m2": {"r2SCAN": 516, "PBEsol": 450, "RPBE": 453, "LDA": 422}, "agreement": "The methods agree on the sign. They span 94, or 20% of their mean size.", "its_share_of_the_vector": 0.7, "steepest_slope_r2SCAN_GPa": 7.38, "curve_r2SCAN": {"share_of_the_vector": [0.1, 0.2, 0.3, 0.4, 0.5, 0.6, 0.7, 0.8, 0.9, 1.0], "energy_mJ_per_m2": [29.9, 114, 232, 351, 424, 464, 516, 470, 416, 395], "restoring_stress_GPa": [3.28, 5.77, 6.85, 6.04, 2.86, 2.27, 0.29, -3.15, -2.12, 0.0], "expansion_along_the_normal_ang": [0.0, 0.01, 0.02, 0.04, 0.08, 0.09, 0.07, 0.08, 0.08, 0.09], "largest_moment_muB": [0.0, 0.0, 0.0, 0.18, 0.46, 0.52, 0.35, 0.0, 0.0, 0.0], "shortest_distance_across_the_plane_ang": ["Ti–Ti 2.77", "Ti–Ti 2.75", "Ti–Ti 2.74", "Ti–Ti 2.75", "Ti–Ti 2.76", "Ti–Ti 2.77", "Ti–Ti 2.77", "Ti–Ti 2.78", "Ti–Ti 2.80", "Ti–Ti 2.84"]}, "at_the_highest_point_r2SCAN": {"on_the_coarser_mesh_mJ_per_m2": 531, "nearest_inequivalent_atoms": [{"element": "Ti", "height_ang": -3.4, "neighbours_ang": "3 Ti at 2.811, 3 Ti at 2.825, 6 Ti at 2.936", "moment_muB": 0.0}, {"element": "Ti", "height_ang": -1.16, "neighbours_ang": "2 Ti at 2.767, 3 Ti at 2.811, 6 Ti at 2.936, 1 Ti at 3.200", "moment_muB": 0.35}], "cell_ang": [[2.936, 0.0, 0.0], [1.468, 2.543, 0.0], [0.0, 1.187, 22.572]], "atoms_ang": ["Ti 1.468 0.848 1.081", "Ti 2.936 1.695 3.329", "Ti 1.468 0.848 5.589", "Ti 2.936 1.695 7.831", "Ti 1.468 2.034 10.152", "Ti 2.936 2.882 12.395", "Ti 1.468 2.034 14.655", "Ti 2.936 2.882 16.902", "Ti 1.468 2.034 19.153", "Ti 2.936 2.882 21.403"]}}, "energy_at_the_straight_path's_end_mJ_per_m2": {"r2SCAN": 395, "PBEsol": 361, "RPBE": 341, "LDA": 361}, "perfect_crystal_r2SCAN": {"space_group": "P6_3/mmc (194)", "unstrained_cell_to_which_the_indices_refer": {"a_ang": 2.936, "b_ang": 2.936, "c_ang": 4.639, "alpha": 90.0, "beta": 90.0, "gamma": 120.0}, "bulk_modulus_at_fixed_shape_and_sites_GPa": 117, "stress_xx_yy_zz_GPa_tension_positive": [-2.5, -2.5, -6.3], "atoms": [{"element": "Ti", "neighbours_ang": "6 Ti at 2.817, 6 Ti at 2.936"}]}, "notes_on_the_results": {"doubts": ["r²SCAN gave atoms moments of up to 0.52 μB, though the host isn't a magnet. It tends to overstate metals' magnetism."]}, "run_times": ["r²SCAN relaxation of the perfect crystal, in the DFT code (2 atoms): 17 s on 8 vCPUs (AMD EPYC).", "a search of paths of slip on the learned potential PET-MAD (6 atoms): 24 s on 16 vCPUs (Intel Xeon).", "r²SCAN single points of the perfect crystal, in the DFT code (10 atoms): 35 s on 8 vCPUs (AMD EPYC).", "r²SCAN relaxations and single points along a slip, in the DFT code, 2 runs (10 atoms): 1,250 to 1,422 s each on 16 vCPUs (AMD EPYC, Intel Xeon).", "PBEsol search for the perfect crystal's volume, in the DFT code (2 atoms): 5 s on 8 vCPUs (AMD EPYC).", "PBEsol single points on r²SCAN's structures, in the DFT code (10 atoms): 177 s on 16 vCPUs (Intel Xeon).", "RPBE search for the perfect crystal's volume, in the DFT code (2 atoms): 7 s on 8 vCPUs (AMD EPYC).", "RPBE single points on r²SCAN's structures, in the DFT code (10 atoms): 186 s on 16 vCPUs (Intel Xeon).", "LDA search for the perfect crystal's volume, in the DFT code (2 atoms): 5 s on 8 vCPUs (AMD EPYC).", "LDA single points on r²SCAN's structures, in the DFT code (10 atoms): 326 s on 16 vCPUs (Intel Xeon)."]}